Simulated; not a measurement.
{"formula": "Y2Pt4In3Ge", "space_group": "P-4m2", "property": "Bader charges", "method": {"name": "r²SCAN, with Bader's analysis of the density", "program": "our DFT code", "known_error": "In our tests on over 100 crystals, our DFT code's and VASP's mean charges of an element differed by 0.01 e in the median, and by about 0.3 e at most, in perchlorates, where our DFT code's match a calculation with all the electrons."}, "notes": ["Sites are numbered by element in the order of the structure's list, and are given only where an element's atoms differ by 0.05 e or more.", "A Bader charge is not an oxidation state: in a salt it's usually smaller, and in an alloy it also counts how the atoms share the space.", "Our own script averages the atoms' charges, and gives any maximum of the density on a bond between two like atoms of a non-metal or metalloid to those atoms.", "Electrons between the atoms, as in an electride, count as an atom's unless the density has a maximum there.", "The values leave out spin–orbit coupling."], "caution": "The crystal's structure or ground state is in some doubt; see the notes after the results.", "values": {"mean_charges_e": {"Y": 1.81, "Pt": -1.23, "In": 0.45, "Ge": -0.07}, "charges_of_unlike_sites_e": {"Pt1": -0.83, "Pt2": -0.83, "Pt3": -1.63, "In1": 0.54, "In2": 0.41}, "mean_basin_volumes_Å3": {"Y": 16.6, "Pt": 25.0, "In": 18.7, "Ge": 18.1}}, "structure": {"cell": {"a": 4.159, "c": 11.975}, "sites": [["Y", "2g", 0, 0.5, 0.2719], ["Pt", "1a", 0, 0, 0], ["Pt", "1b", 0.5, 0.5, 0], ["Pt", "2g", 0, 0.5, 0.6433], ["In", "1c", 0.5, 0.5, 0.5], ["In", "2g", 0, 0.5, 0.8614], ["Ge", "1d", 0, 0, 0.5]], "relaxed_in": "r²SCAN", "starting_structure": "a guess, made by putting other elements into a known structure and scaling its cell"}, "ground_state": {"method": "r²SCAN", "program": "our DFT code", "energy_above_hull_meV_per_atom": 203, "magnetic_order": "none"}, "notes_on_the_results": {"notes": ["The remaining notes are on the crystal's structure and ground state.", "The crystal's relaxation moved far from the starting structure."]}, "run_times": {"this_property": ["Our DFT code, r²SCAN single point with Bader charges (10 atoms, 432 k-points): 33 s on 4 vCPUs (AMD EPYC)."]}}